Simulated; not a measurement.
{"formula": "Ba3CaRhO6", "space_group": "R-3c", "property": "magnetic ordering temperature, exchange couplings and magnons", "method": {"name": "r²SCAN fit to collinear orders' energies, with a classical Monte Carlo", "program": "The DFT code and UppASD 6.0.2", "known_error": "On insulators in our tests, it came within a quarter of the measured ordering temperature for 8 of 17, and was mostly too high."}, "notes": ["Those differ slightly, which adds to the error of any difference between the runs, and can by itself fail a check.", "These values belong to the calculated collinear order, which may well not be the real one, and another order would have others.", "The Curie–Weiss temperature is much rougher than an ordering temperature, and can have the wrong sign where couplings compete.", "With the same couplings, quantum spins S would have mean-field and Curie–Weiss temperatures (S + 1)/S times as large as these classical ones.", "The remaining notes are on the crystal's structure and ground state.", "r²SCAN can choose the wrong magnetic order, or give one to a crystal that really has none."], "caution": "Some of these results are doubtful; see the notes after them.", "values": {"curie_temperature_K": null}, "structure": {"cell": {"a": 10.241, "c": 11.7}, "sites": [["Ba", "18e", 0.3634, 0, 0.25], ["Ca", "6a", 0, 0, 0.25], ["Rh", "6b", 0, 0, 0], ["O", "36f", 0.0186, 0.168, 0.3943]], "relaxed_in": "r²SCAN", "starting_structure": "a guess, made by putting other elements into another crystal's structure, and relaxing or resizing it with learned potentials"}, "ground_state": {"method": "r²SCAN", "program": "dft", "energy_above_hull_meV_per_atom": 0, "magnetic_order": "ferromagnetic", "kind_of_order_is_decided_in_this_method": false}, "notes_on_the_results": {"notes": ["The fit is too poor for any of the figures below to be given as a value. Such a misfit comes from couplings of more than two spins, from orbitals that are filled differently in different orders, or from longer couplings than could be fitted.", "The couplings are from the energies of collinear orders, with the relaxed crystal held. 10 runs were made, in cells of up to 44 atoms, of which 1 is left out, for moments that changed their sizes or directions. The k-meshes have 27 to 54 points. The order's distortion, which is averaged out of the structure, is left out of these runs too. It lowers the calculated order, so the model can understate that order's stability and its ordering temperature.", "They are fitted to E = −Σ J e·e over pairs of unit vectors, so a positive J favours parallel spins. There are 3 couplings, out to 7.1 Å, which take in those of longer bonds. Of the couplings, 2 are too small to tell from none, and taken as none. The fit misses the energies by 6.1 meV per spin, where those energies span 26 meV per spin. The spins are Rh 1.0 μB, by the orders' net moments.", "The chief couplings in meV, each with the first atom's number of such neighbours: Rh–Rh +3.09 (6 at 7.08 Å).", "All of one atom's couplings add up to: Rh +18.5 meV.", "In the model this order is stable against every small turn, so no spiral, canting or other order lies lower.", "In a classical Monte Carlo (UppASD) it orders at 51 K, against 72 K in mean field. The Curie–Weiss temperature is +72 K.", "Magnons, by UppASD's linear spin-wave theory without anisotropy: their band is 74 meV wide, and the stiffness D of ħω = Dq² is 309 meV Å². That is an exchange stiffness A of 0.70 pJ/m.", "The remaining notes are on the crystal's structure and ground state.", "The magnetic order is undecided, since the lowest states are too close to rank with confidence.", "A distortion to a lower symmetry strains the crystal by up to 0.7% and shifts atoms by up to 0.04 Å, which is averaged out in the structure that is given.", "Without a U, the gap in r²SCAN of a compound with moments on an open d shell can be several times too narrow.", "The ground state leaves out spin–orbit coupling, which is strong on Rh, and can change or remove the moments, and with them the order and any gap."]}, "run_times": {"this_property": ["r²SCAN single point, 3 runs (spin-polarised): from 29 s (22 atoms, 54 k-points) to 64 s (44 atoms, 3×3×3 k-mesh) on 16 vCPUs (AMD EPYC), summing to 2.3 min.", "r²SCAN single point, 6 runs (44 atoms, spin-polarised): from 17 s (3×3×3 k-mesh) to 52 s (30 k-points) on 16 vCPUs (AMD EPYC), summing to 3.6 min.", "r²SCAN single point (22 atoms, 54 k-points, spin-polarised): 25 s on 4 vCPUs (AMD EPYC).", "UppASD, classical Heisenberg Monte Carlo temperature scan with the model's ground state and spin waves (2 spins and 6 couplings per cell, supercells of some thousands of spins): 17 s on 16 vCPUs (Intel Xeon).", "Together these used 1.7 vCPU-hours."]}}